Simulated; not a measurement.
{"property": "binding of a point defect to a dislocation", "host": "Mo", "host_structure": "bcc", "dislocation": "⟨100⟩ edge dislocation", "burgers_vector": "⟨100⟩, 3.13 Å long", "line": "⟨011⟩", "glide_plane": "{011}", "defect": "interstitial S", "series": ["Interstitials at the ⟨100⟩ edge dislocation in Mo, by defect", "Interstitial S at the dislocations of Mo, by dislocation", "Interstitial S at the ⟨100⟩ edge dislocation in bcc elements, by host"], "definition": "The defect's energy in the perfect crystal less that at its best place found at the core, each over the same cell without it, so that a positive value means attraction. The defect is defined by the atoms added and removed, and may take any shape.", "cell": "A periodic cell of 588 atoms, 8.9 Å long along the line, has two straight dislocations of opposite sign. Each lies 20 Å from the nearest other, and the cell was strained to cancel its mean normal stresses across the line, which leaves shear stresses of up to 0.5 GPa. One dislocation takes the defect.", "method": "Plane-wave PAW DFT in our DFT code, at 0 K, with no vibrations or spin–orbit coupling. Every run has a cutoff of 330 eV (the middle of its fade, and below the program's default for many elements) and Gaussian smearing of 0.25 eV. PBEsol relaxed the structures, at its own lattice. The values in r²SCAN and RPBE are single points on those, scaled to each one's own volume. Each supercell's energy follows our DFT code's search for lower electronic states, magnetic ones included. The reference is a perfect supercell of 252 atoms with the same length along the line. Forces are under 0.02 eV/Å, with the atoms over 11 Å across the line from the defect held, on a 1×1×2 k-mesh that is shifted by a quarter step. Half-shifted meshes of 2×2×7 and 3×3×7 in the two cells, run from the same moments with no new search, change PBEsol's binding by +0.01 eV, which is added to each method's value. They also decide between places within 0.08 eV.", "search": "At the core the learned potential PET-MAD made 88 relaxations, from unlike hollows and other places and from random leaps. DFT relaxed 4 structures: the lowest of those. The perfect crystal was searched likewise, with 2 in DFT.", "known_errors": "This kind of calculation narrowly missed its check against measurements. r²SCAN gave 9 of 13 bindings within a factor of 1.5 (median error 18%), while H in Al, N in Fe, O in Ta and Ag in Al were 36 to 70% too weak. Differences between like cases had 13 of 16 signs right, but a median error of 53%, where 50% was allowed. That covers only the hosts Al, Fe, Ni, Cu, Ag, Ta and W. In a test with embedded-atom potentials, this cell bound a vacancy 3% more strongly in W and 0% more strongly in Fe than a cell over twice as wide. In 5 DFT repeats, a line at least half as long again changed the binding by 0.015 eV (3%) on average. In 11 random cases, a search twice as wide and from another seed changed none by over 0.03 eV (3%). On nine bindings in Al, Cu, Mo and W, eight of them in smaller cells, r²SCAN in VASP differed by 0.012 eV (2%) on average, and by at most 0.035 eV (9%). On 27 in Al, Nb and Ta it differed by 0.029 eV (4%) on average, and most for Fe, whose moments differed too: by 0.12 eV (14%) in Ta, and by 0.23 eV in Nb, where our DFT code found no binding. In 58 tests of r²SCAN, PBEsol and RPBE on small cells, these settings gave forces within 0.5% of those at 600 eV with the default cores.", "binding_energy_eV": {"PBEsol": 6.17, "r²SCAN": 6.23, "RPBE": 5.77}, "agreement": "All find attraction. They span 0.46 eV, or 8% of their mean size.", "by_place": {"about": "PBEsol's binding at each unlike place that it relaxed, on the relaxations' mesh, plus the finer meshes' change of the best place's binding. So the other rows can be 0.1 eV off.", "columns": ["x from the core's middle (Å)", "y", "the clean site's volume (% over the crystal's)", "nearest atoms", "binding (eV)"], "rows": [[0.8, 0.7, 10.3, "7 Mo at 2.44–2.59 Å", 6.17], [-0.7, 0.7, 10.8, "8 Mo at 2.39–2.91 Å", 5.79]]}, "structures_in_PBEsol": {"about": "Of the main states. Atoms are given in Å from the guest, with z along the line, and at the core y normal to {011}. The crystal's nearest neighbours are 2.71 Å apart. An interstitial's clean site is the six nearest atoms of the clean cell. A Löwdin charge depends on its basis, and suits only a comparison of the two places.", "clean_core": {"atoms_unlike_the_crystal's_by_common_neighbour_analysis_in_4.43_ang_of_line": {"other": 12}}, "at_the_core": {"ang_from_the_core's_middle": 1.1, "side": "away from the extra half-plane (stretched)", "clean_site's_Voronoi_volume_percent_over_the_crystal's": 10.3, "nearest_atoms": "7 Mo at 2.44–2.59 Å", "host_atoms_that_moved_over_0.3_bonds": 2, "Lowdin_charge_e": -0.05, "moment_added_to_the_cell_muB": 0.0, "atoms": ["S 0.00 0.00 0.00", "Mo -0.01 0.34 -2.42", "Mo -0.01 2.32 0.83", "Mo 2.35 0.39 0.75", "Mo -2.36 0.43 0.74", "Mo -1.40 -1.99 0.73", "Mo 1.41 -2.01 0.73", "Mo 0.00 -2.11 -1.50", "Mo 1.88 2.46 -1.53", "Mo -1.90 2.48 -1.53", "Mo -0.01 0.41 3.47", "Mo 0.01 -2.10 2.92", "Mo -2.81 -1.80 -1.52", "Mo 2.81 -1.84 -1.52"]}, "in_the_perfect_crystal": {"nearest_atoms": "6 Mo at 2.14–2.28 Å", "host_atoms_that_moved_over_0.3_bonds": 0, "Lowdin_charge_e": 0.31, "moment_added_to_the_cell_muB": 0.0, "atoms": ["S 0.00 0.00 0.00", "Mo 0.00 -1.51 -1.51", "Mo 0.00 1.51 1.51", "Mo -1.62 1.14 -1.13", "Mo 1.62 -1.14 1.13", "Mo 1.62 1.14 -1.12", "Mo -1.62 -1.14 1.12", "Mo 0.00 1.10 -3.32", "Mo 0.00 -1.10 3.32", "Mo 0.00 3.37 -1.06", "Mo 0.00 -3.37 1.06", "Mo 3.15 -1.14 -1.14", "Mo -3.16 1.14 1.14", "Mo 3.15 1.14 1.14", "Mo -3.16 -1.14 -1.14", "Mo 1.63 -1.13 -3.40", "Mo -1.64 1.13 3.40", "Mo 1.64 1.13 3.41", "Mo -1.64 -1.13 -3.41", "Mo 1.63 -3.42 -1.13", "Mo -1.63 3.42 1.13", "Mo 1.63 3.42 1.13", "Mo -1.63 -3.42 -1.13"]}}, "run_times": ["PBEsol relaxation of the host alone in the dipole's cell, with a search for lower electronic states, in our DFT code (588 atoms): 166 s on one H200.", "a search of a defect's sites and shapes, with the learned potential PET-MAD, 2 runs (252 to 588 atoms): 377 to 576 s each on 16 vCPUs (AMD EPYC).", "PBEsol relaxation of the defect in the dipole's cell, with a search for lower electronic states, in our DFT code, 4 runs (589 atoms): 170 to 198 s each on one H100.", "PBEsol relaxation of the host after the guest has left, in the dipole's cell, with a search for lower electronic states, in our DFT code (588 atoms): 173 s on one H100.", "PBEsol single point of the host alone in the dipole's cell, on a finer mesh, in our DFT code (588 atoms): 70 s on one H200.", "PBEsol single point of the defect in the dipole's cell, on a finer mesh, in our DFT code (589 atoms): 72 s on one H100.", "r²SCAN single point of the defect in the dipole's cell, with a search for lower electronic states, in our DFT code (589 atoms): 261 s on one H100.", "r²SCAN single point of the host alone in the dipole's cell, with a search for lower electronic states, in our DFT code (588 atoms): 254 s on one H200.", "RPBE single point of the defect in the dipole's cell, with a search for lower electronic states, in our DFT code (589 atoms): 145 s on one H100.", "RPBE single point of the host alone in the dipole's cell, with a search for lower electronic states, in our DFT code (588 atoms): 136 s on one H200.", "PBEsol relaxation of the host alone in the perfect supercell, with a search for lower electronic states, in our DFT code (252 atoms): 1,207 s on 16 vCPUs (AMD EPYC).", "PBEsol relaxation of the defect in the perfect supercell, with a search for lower electronic states, in our DFT code, 2 runs (253 atoms): 37 to 39 s each on one H100.", "PBEsol single point of the host alone in the perfect supercell, on a finer mesh, in our DFT code (252 atoms): 23 s on one H200.", "PBEsol single point of the defect in the perfect supercell, on a finer mesh, in our DFT code (253 atoms): 34 s on one H100.", "r²SCAN single point of the defect in the perfect supercell, with a search for lower electronic states, in our DFT code (253 atoms): 54 s on one H100.", "r²SCAN single point of the host alone in the perfect supercell, with a search for lower electronic states, in our DFT code (252 atoms): 2,073 s on 16 vCPUs (AMD EPYC).", "RPBE single point of the defect in the perfect supercell, with a search for lower electronic states, in our DFT code (253 atoms): 32 s on one H100.", "RPBE single point of the host alone in the perfect supercell, with a search for lower electronic states, in our DFT code (252 atoms): 1,298 s on 16 vCPUs (AMD EPYC)."]}